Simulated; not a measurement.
{"series": "Wet etching by water, helped by acetic acid, with 3 further water molecules: Si–OSiH₃, with OH or CH₃ on the centre", "what_changes": "the number of CH₃ groups on the centre", "about": "These values are gathered from the members' own records, and the series may have further members that aren't given here. A pair of members is compared in the methods that have both. The methods disagree on it if two put it in opposite orders, each by more than any stated margin, and it's otherwise too close to tell if one is within that margin. Signs are counted likewise. A percentage is null where the mean size is within the margin. Agreement between methods doesn't show that they're right.", "quantities": [{"quantity": "the free-energy barrier at 25 °C, in kJ/mol, as the largest rise from the separate reactants, their complex or an intermediate", "methods_and_checks": ["Each cluster is a free molecule, whose name gives the bond that breaks after a dash, or as atoms 1 and 2 of its SMILES, and one step's rate isn't a film's etch rate. The functionals' values are def2-TZVPD single points by PySCF 2.15.1, in SMD water unless another continuum is named, on B3LYP-D4's structures, which a learned potential proposed, and with B3LYP-D4's vibrations. Any CCSD(T) is Psi4 1.11's DLPNO, with MP2's correction to the basis limit and ωB97M-V's solvation. The separate reactants are the cluster alone, and the etchant with its waters, each at 1 mol/L but for water, which is pure. Every method's barrier is along the path whose top is the lowest found by ωB97M-V, though it may start from a minimum beside that path, and every method's highest free energy is on that same path, which needn't be the lowest by the other methods. These calculations missed their check against measurements. ωB97M-V's barriers are 13 kJ/mol (17%) off on average for molecules in water, and order 49 of 53 clearly different pairs rightly, but its differences are about as far off as the measured ones are large. Against films' etch rates it's 27 kJ/mol (30%) off for Si, Ge and their compounds, and 44 (54%) too low for metals' oxides. It orders only 24 of 35 clear pairs of films rightly, and wrongly makes nitride faster than silica in dilute HF, and Ge slower than Si in H₂O₂.", "Water's own path also runs in such a bath, so a barrier above water's doesn't mean that this etchant slows the step."], "members": [{"member": "Si(OH)₃–OSiH₃", "note": "Associative.", "ωB97M-V": 84.5, "PBE0-D3(BJ)": 81.9, "r²SCAN-D4": 75.8, "LC-ωPBE-D3(BJ)": 85.7, "ωB97M-V in C-PCM": 90.3}, {"member": "Si(CH₃)(OH)₂–OSiH₃", "note": "Associative.", "ωB97M-V": 100.9, "PBE0-D3(BJ)": 92.9, "r²SCAN-D4": 84.1, "LC-ωPBE-D3(BJ)": 98.7, "ωB97M-V in C-PCM": 98.9}, {"member": "Si(CH₃)₃–OSiH₃", "note": "Direct.", "ωB97M-V": 107.5, "PBE0-D3(BJ)": 109.5, "r²SCAN-D4": 107.5, "LC-ωPBE-D3(BJ)": 109.4, "ωB97M-V in C-PCM": 115.3}], "agreement": {"margin": 4.0, "all methods": {"on_each_member's_sign": {"agree": 3, "disagree": 0}, "on_each_pair's_order": {"agree": 3, "disagree": 0}}, "PBE0-D3(BJ) against ωB97M-V": {"on_each_member's_sign": {"agree": 3, "disagree": 0}, "on_each_pair's_order": {"agree": 3, "disagree": 0}, "mean_difference": -2.87, "mean_absolute_difference_as_percent_of_the_mean_size": 4.3, "mean_absolute_difference_in_changes_between_members_as_percent_of_their_mean_size": 43.5}, "r²SCAN-D4 against ωB97M-V": {"on_each_member's_sign": {"agree": 3, "disagree": 0}, "on_each_pair's_order": {"agree": 3, "disagree": 0}, "mean_difference": -8.5, "mean_absolute_difference_as_percent_of_the_mean_size": 8.7, "mean_absolute_difference_in_changes_between_members_as_percent_of_their_mean_size": 73.0}, "LC-ωPBE-D3(BJ) against ωB97M-V": {"on_each_member's_sign": {"agree": 3, "disagree": 0}, "on_each_pair's_order": {"agree": 3, "disagree": 0}, "mean_difference": 0.3, "mean_absolute_difference_as_percent_of_the_mean_size": 1.8, "mean_absolute_difference_in_changes_between_members_as_percent_of_their_mean_size": 17.8}, "ωB97M-V in C-PCM against ωB97M-V": {"on_each_member's_sign": {"agree": 3, "disagree": 0}, "on_each_pair's_order": {"agree": 3, "disagree": 0}, "mean_difference": 3.87, "mean_absolute_difference_as_percent_of_the_mean_size": 5.3, "mean_absolute_difference_in_changes_between_members_as_percent_of_their_mean_size": 42.6}}}, {"quantity": "the path's highest free energy above the separate reactants at 25 °C, in kJ/mol", "methods_and_checks": ["Each cluster is a free molecule, whose name gives the bond that breaks after a dash, or as atoms 1 and 2 of its SMILES, and one step's rate isn't a film's etch rate. The functionals' values are def2-TZVPD single points by PySCF 2.15.1, in SMD water unless another continuum is named, on B3LYP-D4's structures, which a learned potential proposed, and with B3LYP-D4's vibrations. Any CCSD(T) is Psi4 1.11's DLPNO, with MP2's correction to the basis limit and ωB97M-V's solvation. The separate reactants are the cluster alone, and the etchant with its waters, each at 1 mol/L but for water, which is pure. Every method's barrier is along the path whose top is the lowest found by ωB97M-V, though it may start from a minimum beside that path, and every method's highest free energy is on that same path, which needn't be the lowest by the other methods. These calculations missed their check against measurements. ωB97M-V's barriers are 13 kJ/mol (17%) off on average for molecules in water, and order 49 of 53 clearly different pairs rightly, but its differences are about as far off as the measured ones are large. Against films' etch rates it's 27 kJ/mol (30%) off for Si, Ge and their compounds, and 44 (54%) too low for metals' oxides. It orders only 24 of 35 clear pairs of films rightly, and wrongly makes nitride faster than silica in dilute HF, and Ge slower than Si in H₂O₂.", "Water's own path also runs in such a bath, so a barrier above water's doesn't mean that this etchant slows the step."], "members": [{"member": "Si(OH)₃–OSiH₃", "ωB97M-V": 84.5, "PBE0-D3(BJ)": 81.9, "r²SCAN-D4": 75.8, "LC-ωPBE-D3(BJ)": 85.7, "ωB97M-V in C-PCM": 90.3}, {"member": "Si(CH₃)(OH)₂–OSiH₃", "ωB97M-V": 100.9, "PBE0-D3(BJ)": 92.9, "r²SCAN-D4": 84.1, "LC-ωPBE-D3(BJ)": 98.7, "ωB97M-V in C-PCM": 98.9}, {"member": "Si(CH₃)₃–OSiH₃", "ωB97M-V": 107.5, "PBE0-D3(BJ)": 109.5, "r²SCAN-D4": 107.5, "LC-ωPBE-D3(BJ)": 109.4, "ωB97M-V in C-PCM": 115.3}], "agreement": {"margin": 4.0, "all methods": {"on_each_member's_sign": {"agree": 3, "disagree": 0}, "on_each_pair's_order": {"agree": 3, "disagree": 0}}, "PBE0-D3(BJ) against ωB97M-V": {"on_each_member's_sign": {"agree": 3, "disagree": 0}, "on_each_pair's_order": {"agree": 3, "disagree": 0}, "mean_difference": -2.87, "mean_absolute_difference_as_percent_of_the_mean_size": 4.3, "mean_absolute_difference_in_changes_between_members_as_percent_of_their_mean_size": 43.5}, "r²SCAN-D4 against ωB97M-V": {"on_each_member's_sign": {"agree": 3, "disagree": 0}, "on_each_pair's_order": {"agree": 3, "disagree": 0}, "mean_difference": -8.5, "mean_absolute_difference_as_percent_of_the_mean_size": 8.7, "mean_absolute_difference_in_changes_between_members_as_percent_of_their_mean_size": 73.0}, "LC-ωPBE-D3(BJ) against ωB97M-V": {"on_each_member's_sign": {"agree": 3, "disagree": 0}, "on_each_pair's_order": {"agree": 3, "disagree": 0}, "mean_difference": 0.3, "mean_absolute_difference_as_percent_of_the_mean_size": 1.8, "mean_absolute_difference_in_changes_between_members_as_percent_of_their_mean_size": 17.8}, "ωB97M-V in C-PCM against ωB97M-V": {"on_each_member's_sign": {"agree": 3, "disagree": 0}, "on_each_pair's_order": {"agree": 3, "disagree": 0}, "mean_difference": 3.87, "mean_absolute_difference_as_percent_of_the_mean_size": 5.3, "mean_absolute_difference_in_changes_between_members_as_percent_of_their_mean_size": 42.6}}}]}